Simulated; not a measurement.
{"material": "P2₁/m ZrS₃(001) on P2₁/m HfSe₃(001)", "family": "junctions of semiconductors and insulators", "design": {"substrate": "HfSe3", "film": "ZrS3", "fit": 1}, "method": "One abrupt interface between two stoichiometric slabs in vacuum, at 0 K, with the film strained to the substrate. Indices are on the axes of each space group's standard setting. Each crystal was relaxed beforehand in r²SCAN+rVV10 in VASP. The learned potential PET-MAD ranked its faces and endings, and with D3 chose the arrangement, and but for magnetic metals and some other magnets set the film's thinning and inner displacements and each slab's far face, which DFT holds as they are. r²SCAN+rVV10 in our DFT code (PAW, 480 eV, dipole correction) relaxed up to 6 Å on each side of the interface, and the same atoms of each slab alone, for up to three pairs of endings. The values are those of the pair with the highest work of separation less the cost of its two cuts, which is the potential's less what the bare slabs gain in DFT. Band edges are those of the unstrained bulk crystals in HSE06, plus any spin–orbit shift from r²SCAN in VASP, lined up by the atoms' potentials in each slab's middle, and followed to the interface along any field there.", "check_against_measurements": {"summary": "The valence offsets were compared with published measurements on 103 pairs, whatever face was measured, and the conduction offsets on 40, many of them derived from measured gaps. They were 0.91 and 0.93 eV off (root mean square). Half of the valence offsets were within 0.38 eV, but 19 missed by over 1 eV, and the worst by 3.9 eV. Sorted afterwards, those with a face that is said to be made neutral by a partly filled plane, or with a warning of a field, did no better than predicting no change, and those with a gap of over 6 eV were about 1.2 eV off. The work and the dipole are unchecked. About a fifth of the library was added after this comparison: most of its magnets, ordered alloys and semimetals, every crystal of over 24 atoms, and those with Pr, Nd or a noble gas.", "properties": {"valence offset": {"bar": "missed, with a mean error in a change of 0.92 eV, against a bar of 0.35 and 1.76 for predicting no change", "least_change_taken_as_resolved": "0.95 eV"}, "conduction offset": {"bar": "missed, with a mean error in a change of 0.70 eV, against a bar of 0.35 and 1.42 for predicting no change", "least_change_taken_as_resolved": "0.95 eV"}}}, "warnings": ["Nothing tests how far the two crystals would react in time, or whether this interface could be grown. Other faces, endings or oxygen contents can give very different values."], "substrate": {"formula": "HfSe3", "space_group": "P2_1/m", "lattice_lengths_A": [5.377, 3.723, 9.495], "face": "(001)", "cells_in_the_ending": 1, "outer_planes_before_relaxing": "Se₂, Hf at 1.6 Å, Se at 2.6 Å", "on_the_relaxed_bare_face": "each element's outermost atom lies at a depth of 0.0 Å for Se and 1.6 Å for Hf", "hse06_gap_eV": 0.83, "r2scan_rvv10_gap_without_spin_orbit_coupling_eV": 0.45, "spin_orbit_coupling_included": true, "bare_ionisation_energy_eV": 5.65, "bare_electron_affinity_eV": 4.82}, "film": {"formula": "ZrS3", "space_group": "P2_1/m", "lattice_lengths_A": [5.143, 3.637, 9.022], "face": "(001)", "cells_in_the_ending": 1, "outer_planes_before_relaxing": "S₂, Zr at 1.6 Å, S at 2.5 Å", "on_the_relaxed_bare_face": "each element's outermost atom lies at a depth of 0.0 Å for S and 1.5 Å for Zr", "note": "The lattice lengths are the unstrained crystal's, and the bare levels the strained film's.", "hse06_gap_eV": 1.97, "r2scan_rvv10_gap_without_spin_orbit_coupling_eV": 1.43, "spin_orbit_coupling_included": true, "bare_ionisation_energy_eV": 6.7, "bare_electron_affinity_eV": 4.73}, "fit": "1 cell of ZrS₃(001) on 1 of HfSe₃(001), with [010] along [010], in 20.0 Å² and 48 atoms; the film is strained by +4.5% and +2.4% in the plane and −1.8% along its normal", "values": {"valence_offset_eV": -1.04, "conduction_offset_eV": 0.1, "work_of_separation_J_per_m2": 0.33, "shortest_distance_across_A": 3.72, "interface_dipole_eV": 0.01, "alignment": "between types I and II, as the two conduction edges are nearly level"}, "standard_errors": {}, "definitions": {"valence_offset_eV": "The film's valence edge less the substrate's.", "conduction_offset_eV": "The film's conduction edge less the substrate's.", "work_of_separation_J_per_m2": "The energy to part the interface into two relaxed slabs, with the film still strained.", "shortest_distance_across_A": "The shortest distance between an atom of the substrate and one of the film.", "interface_dipole_eV": "How far joining raises the film's levels against the substrate's, from where a common vacuum level puts them."}, "search": ["the learned potential PET-MAD, with D3's dispersion, relaxed 32 placings, and has a work of separation of 0.34 J/m² for this one", "HfSe₃ ends, before relaxing and in one cell of its face, in Se₂, Hf at 1.6 Å, Se at 2.6 Å", "ZrS₃ ends, before relaxing and in one cell of its face, in S₂, Zr at 1.6 Å, S at 2.5 Å"], "other_endings": [], "bonding": "shortest distance across 3.72 Å (S–Se, the film's atom first); contacts within 1.17 times their covalent radii and 0.7 Å of both atoms' shortest: none", "structure": {"cell_A": [[3.723, 0.0, 0.0], [0.0, 5.377, 0.0], [0.0, 0.0, 64.8]], "symbols": "Se Se Hf Se Se Hf Se Se Se Se Hf Se Se Hf Se Se Se Se Hf Se Se Hf Se Se S S Zr S S Zr S S S S Zr S S Zr S S S S Zr S S Zr S S", "substrate_atoms": 24, "positions_from_the_learned_potential_A": [[0.93, 5.16, 6.67], [0.92, 2.14, 6.69], [2.79, 0.96, 8.29], [2.79, 3.65, 9.28], [0.93, 0.96, 10.26], [0.93, 3.65, 11.25], [2.79, 2.45, 12.85], [2.79, 4.82, 12.88], [0.93, 1.01, 16.09], [0.93, 3.38, 16.12], [2.79, 2.18, 17.72], [2.79, 4.88, 18.7], [0.93, 2.18, 19.69], [0.93, 4.88, 20.66], [2.79, 3.68, 22.26], [2.79, 0.67, 22.29], [0.93, 2.24, 25.51], [0.93, 4.61, 25.54], [2.79, 3.42, 27.13], [2.79, 0.73, 28.11], [0.93, 3.41, 29.1], [0.93, 0.73, 30.09], [2.8, 4.89, 31.64], [2.79, 1.87, 31.74], [2.8, 5.29, 58.12], [2.81, 3.22, 58.13], [0.95, 4.25, 56.58], [0.95, 1.56, 55.71], [2.81, 4.25, 54.74], [2.81, 1.56, 53.89], [0.94, 2.6, 52.35], [0.95, 0.53, 52.33], [2.8, 4.07, 49.33], [2.81, 2.0, 49.33], [0.95, 3.04, 47.79], [0.95, 0.34, 46.94], [2.81, 3.03, 45.95], [2.81, 0.34, 45.1], [0.94, 1.38, 43.57], [0.95, 4.69, 43.54], [2.8, 2.85, 40.55], [2.81, 0.78, 40.54], [0.95, 1.82, 39.0], [0.94, 4.5, 38.15], [2.81, 1.82, 37.17], [2.8, 4.51, 36.32], [0.94, 0.18, 34.79], [0.94, 3.48, 34.76]], "relaxed_positions_A": [[0.93, 5.16, 6.67], [0.92, 2.14, 6.69], [2.79, 0.96, 8.29], [2.79, 3.65, 9.28], [0.93, 0.96, 10.26], [0.93, 3.65, 11.25], [2.79, 2.45, 12.85], [2.79, 4.82, 12.88], [0.93, 1.01, 16.09], [0.93, 3.38, 16.12], [2.79, 2.18, 17.72], [2.79, 4.88, 18.7], [0.93, 2.18, 19.69], [0.93, 4.88, 20.66], [2.79, 3.68, 22.26], [2.79, 0.67, 22.29], [0.93, 2.24, 25.51], [0.93, 4.61, 25.54], [2.79, 3.42, 27.13], [2.79, 0.73, 28.12], [0.93, 3.41, 29.1], [0.93, 0.72, 30.08], [2.8, 4.89, 31.65], [2.79, 1.87, 31.74], [2.8, 5.3, 58.12], [2.81, 3.23, 58.13], [0.94, 4.26, 56.58], [0.94, 1.57, 55.72], [2.8, 4.26, 54.75], [2.8, 1.57, 53.89], [0.94, 2.61, 52.36], [0.94, 0.54, 52.33], [2.8, 4.08, 49.34], [2.81, 2.01, 49.33], [0.94, 3.05, 47.79], [0.94, 0.35, 46.94], [2.8, 3.04, 45.95], [2.8, 0.35, 45.1], [0.94, 1.39, 43.57], [0.94, 4.7, 43.55], [2.8, 2.86, 40.55], [2.81, 0.79, 40.54], [0.94, 1.83, 39.0], [0.94, 4.51, 38.17], [2.8, 1.83, 37.17], [2.8, 4.52, 36.33], [0.94, 0.19, 34.8], [0.94, 3.5, 34.77]], "largest_force_eV_per_A": 0.017}, "run_times": ["structure search with the learned potential PET-MAD and D3 (48 atoms): 105 s on 16 vCPUs (AMD EPYC).", "r²SCAN+rVV10 potentials and edges of a bulk crystal in our DFT code, 2 runs (8 atoms): 6 to 8 s each on 16 vCPUs (AMD EPYC).", "HSE06 band edges of a bulk crystal in our DFT code, 2 runs (8 atoms): 9 to 15 s each on 16 vCPUs (AMD EPYC).", "r²SCAN+rVV10 relaxation of a slab in our DFT code, 3 runs (24 to 48 atoms): 36 to 110 s each on 16 vCPUs (AMD EPYC, Intel Xeon).", "r²SCAN+rVV10 single point of a slab in our DFT code, 3 runs (24 to 48 atoms): 24 to 50 s each on 16 vCPUs (AMD EPYC, Intel Xeon)."]}